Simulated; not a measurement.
{"material": "R-3c CaCO₃(10-14) on Cmc2₁ Si₂N₂O(110)", "family": "junctions of semiconductors and insulators", "design": {"substrate": "Si2N2O", "film": "CaCO3", "fit": 1}, "method": "One abrupt interface between two stoichiometric slabs in vacuum, at 0 K, with the film strained to the substrate. Indices are on the axes of each space group's standard setting. Each crystal was relaxed beforehand in r²SCAN+rVV10 in VASP. The learned potential PET-MAD ranked its faces and endings, and with D3 chose the arrangement, and but for magnetic metals and some other magnets set the film's thinning and inner displacements and each slab's far face, which DFT holds as they are. r²SCAN+rVV10 in our DFT code (PAW, 480 eV, dipole correction) relaxed up to 6 Å on each side of the interface, and the same atoms of each slab alone, for up to three pairs of endings. The values are those of the pair with the highest work of separation less the cost of its two cuts, which is the potential's less what the bare slabs gain in DFT. Band edges are those of the unstrained bulk crystals in HSE06, plus any spin–orbit shift from r²SCAN in VASP, lined up by the atoms' potentials in each slab's middle, and followed to the interface along any field there.", "check_against_measurements": {"summary": "The valence offsets were compared with published measurements on 103 pairs, whatever face was measured, and the conduction offsets on 40, many of them derived from measured gaps. They were 0.91 and 0.93 eV off (root mean square). Half of the valence offsets were within 0.38 eV, but 19 missed by over 1 eV, and the worst by 3.9 eV. Sorted afterwards, those with a face that is said to be made neutral by a partly filled plane, or with a warning of a field, did no better than predicting no change, and those with a gap of over 6 eV were about 1.2 eV off. The work and the dipole are unchecked. About a fifth of the library was added after this comparison: most of its magnets, ordered alloys and semimetals, every crystal of over 24 atoms, and those with Pr, Nd or a noble gas.", "properties": {"valence offset": {"bar": "missed, with a mean error in a change of 0.92 eV, against a bar of 0.35 and 1.76 for predicting no change", "least_change_taken_as_resolved": "0.95 eV"}, "conduction offset": {"bar": "missed, with a mean error in a change of 0.70 eV, against a bar of 0.35 and 1.42 for predicting no change", "least_change_taken_as_resolved": "0.95 eV"}}}, "known_limit": "Our DFT code often warns that a k-mesh, which is shifted off Γ, lacks the crystal's symmetry. For 107 bulk crystals with that warning, the HSE06 gaps were within 0.1 eV of VASP's. Its effect on the slabs is untested.", "warnings": ["Nothing tests how far the two crystals would react in time, or whether this interface could be grown. Other faces, endings or oxygen contents can give very different values."], "caution": "Some of these results are doubtful; see the notes after them.", "substrate": {"formula": "Si2N2O", "space_group": "Cmc2_1", "lattice_lengths_A": [8.874, 5.489, 4.849], "face": "(110)", "cells_in_the_ending": 1, "outer_planes_before_relaxing": "SiN, O at 0.6 Å, N at 1.2 Å, Si₂ at 1.6 Å", "on_the_relaxed_bare_face": "each element's outermost atom lies at a depth of 0.0 Å for N, 0.4 Å for Si and 0.5 Å for O", "hse06_gap_eV": 6.65, "r2scan_rvv10_gap_without_spin_orbit_coupling_eV": 5.54, "spin_orbit_coupling_included": false, "bare_ionisation_energy_eV": 7.83, "bare_electron_affinity_eV": 1.18}, "film": {"formula": "CaCO3", "space_group": "R-3c", "lattice_lengths_A": [5.006, 5.006, 16.782], "face": "(10-14)", "cells_in_the_ending": 1, "outer_planes_before_relaxing": "O₂, Ca₂C₂O₂ at 0.8 Å, O₂ at 1.6 Å", "on_the_relaxed_bare_face": "each element's outermost atom lies at a depth of 0.0 Å for O, 0.6 Å for C and 0.7 Å for Ca", "note": "The lattice lengths are the unstrained crystal's, and the bare levels the strained film's.", "hse06_gap_eV": 7.13, "r2scan_rvv10_gap_without_spin_orbit_coupling_eV": 5.76, "spin_orbit_coupling_included": false, "bare_ionisation_energy_eV": 7.7, "bare_electron_affinity_eV": 0.57}, "fit": "2 cells of CaCO₃(10-14) on 3 of Si₂N₂O(110), with [1-210] along [001], in 75.9 Å² and 240 atoms; the film is strained by −2.7% and −3.1% in the plane and +2.9% along its normal", "values": {"valence_offset_eV": -1.53, "conduction_offset_eV": -1.05, "work_of_separation_J_per_m2": 1.61, "shortest_distance_across_A": 1.73, "interface_dipole_eV": -1.66, "alignment": "staggered (type II), with the lower conduction edge in CaCO₃ and the higher valence edge in Si₂N₂O"}, "standard_errors": {}, "definitions": {"valence_offset_eV": "The film's valence edge less the substrate's.", "conduction_offset_eV": "The film's conduction edge less the substrate's.", "work_of_separation_J_per_m2": "The energy to part the interface into two relaxed slabs, with the film still strained.", "shortest_distance_across_A": "The shortest distance between an atom of the substrate and one of the film.", "interface_dipole_eV": "How far joining raises the film's levels against the substrate's, from where a common vacuum level puts them."}, "search": ["the learned potential PET-MAD, with D3's dispersion, relaxed 32 placings, and has a work of separation of 1.62 J/m² for this one", "Si₂N₂O ends, before relaxing and in one cell of its face, in SiN, O at 0.6 Å, N at 1.2 Å, Si₂ at 1.6 Å", "CaCO₃ ends, before relaxing and in one cell of its face, in O₂, Ca₂C₂O₂ at 0.8 Å, O₂ at 1.6 Å"], "other_endings": [], "bonding": "shortest distance across 1.73 Å (O–Si, the film's atom first); contacts within 1.17 times their covalent radii and 0.7 Å of both atoms' shortest: O–Si 4.0 per nm² at 1.73–1.78 Å, Ca–N 4.0 per nm² at 2.26–2.47 Å", "structure": {"cell_A": [[4.849, 0.0, 0.0], [0.0, 15.652, 0.0], [0.0, 0.0, 50.4]], "symbols": "N Si O N Si Si N O Si N N Si O N Si Si N O Si N N Si O N Si Si N O Si N N Si O N Si Si N O Si N N Si O N Si Si N O Si N N Si O N Si Si N O Si N N Si O N Si Si N O Si N N Si O N Si Si N O Si N N Si O N Si Si N O Si N N Si O N Si Si N O Si N N Si O N Si Si N O Si N N Si O N Si Si N O Si N O O Ca Ca C C O O O O O O Ca Ca C C O O O O O O Ca Ca C C O O O O O O Ca Ca C C O O O O O O Ca Ca C C O O O O O O Ca Ca C C O O O O O O Ca Ca C C O O O O O O Ca Ca C C O O O O O O Ca Ca C C O O O O O O Ca Ca C C O O O O O O Ca Ca C C O O O O O O Ca Ca C C O O O O", "substrate_atoms": 120, "positions_from_the_learned_potential_A": [[0.73, 2.26, 7.42], [2.23, 2.62, 7.84], [2.81, 4.1, 7.95], [3.18, 1.46, 8.58], [0.03, 1.68, 8.82], [2.43, 5.22, 9.1], [0.75, 0.19, 9.39], [0.22, 2.77, 10.06], [4.85, 4.31, 10.51], [3.17, 4.71, 10.56], [0.75, 4.51, 12.05], [2.42, 4.88, 12.11], [2.68, 1.17, 12.64], [3.17, 3.77, 13.2], [4.85, 4.01, 13.52], [2.42, 2.33, 13.75], [0.75, 2.56, 14.07], [0.25, 5.16, 14.63], [4.85, 1.45, 15.17], [3.17, 1.84, 15.23], [0.75, 1.61, 16.71], [2.42, 1.99, 16.77], [2.68, 3.5, 17.31], [3.17, 0.89, 17.87], [4.85, 1.12, 18.18], [2.42, 4.66, 18.42], [0.75, 4.89, 18.74], [0.25, 2.27, 19.3], [0.01, 3.78, 19.87], [3.18, 4.17, 19.91], [0.76, 3.89, 21.42], [2.44, 4.3, 21.49], [2.6, 0.64, 22.03], [3.18, 3.21, 22.62], [0.01, 3.45, 22.94], [2.45, 1.75, 23.25], [0.78, 2.05, 23.61], [0.25, 4.68, 23.99], [4.77, 0.81, 24.45], [3.19, 1.24, 24.67], [0.73, 7.48, 7.42], [2.23, 7.84, 7.84], [2.81, 9.32, 7.95], [3.18, 6.68, 8.58], [0.03, 6.9, 8.82], [2.43, 10.44, 9.1], [0.75, 5.41, 9.39], [0.22, 7.99, 10.06], [4.85, 9.53, 10.51], [3.17, 9.93, 10.56], [0.75, 9.72, 12.05], [2.42, 10.1, 12.11], [2.68, 6.39, 12.64], [3.17, 8.99, 13.2], [4.85, 9.22, 13.52], [2.42, 7.55, 13.75], [0.75, 7.78, 14.07], [0.25, 10.38, 14.63], [4.85, 6.67, 15.17], [3.17, 7.06, 15.23], [0.75, 6.82, 16.71], [2.42, 7.21, 16.77], [2.68, 8.72, 17.31], [3.17, 6.1, 17.87], [4.85, 6.34, 18.18], [2.42, 9.88, 18.42], [0.75, 10.11, 18.74], [0.25, 7.49, 19.3], [4.84, 9.0, 19.82], [3.17, 9.37, 19.87], [0.74, 9.2, 21.34], [2.41, 9.56, 21.41], [2.69, 5.82, 22.0], [3.16, 8.47, 22.5], [4.84, 8.67, 22.79], [2.44, 7.0, 23.11], [0.74, 7.23, 23.27], [0.33, 9.77, 23.95], [4.75, 6.22, 24.35], [3.16, 6.63, 24.59], [0.73, 12.69, 7.42], [2.23, 13.06, 7.84], [2.81, 14.54, 7.95], [3.18, 11.9, 8.58], [0.03, 12.12, 8.82], [2.43, 0.01, 9.1], [0.75, 10.62, 9.39], [0.22, 13.2, 10.06], [4.85, 14.75, 10.51], [3.17, 15.14, 10.56], [0.75, 14.94, 12.05], [2.42, 15.31, 12.11], [2.68, 11.61, 12.64], [3.17, 14.21, 13.2], [4.85, 14.44, 13.52], [2.42, 12.76, 13.75], [0.75, 12.99, 14.07], [0.25, 15.59, 14.63], [4.85, 11.89, 15.17], [3.17, 12.28, 15.23], [0.75, 12.04, 16.71], [2.42, 12.43, 16.77], [2.68, 13.94, 17.31], [3.17, 11.32, 17.87], [4.85, 11.55, 18.18], [2.42, 15.09, 18.42], [0.75, 15.32, 18.74], [0.25, 12.71, 19.3], [4.85, 14.22, 19.83], [3.18, 14.64, 19.9], [0.78, 14.33, 21.33], [2.43, 14.79, 21.45], [2.65, 11.1, 21.87], [3.19, 13.66, 22.5], [0.01, 13.84, 22.79], [2.47, 12.19, 23.07], [0.8, 12.44, 23.41], [0.33, 15.04, 23.82], [4.8, 11.3, 24.35], [3.22, 11.7, 24.48], [1.96, 6.84, 42.98], [4.12, 10.77, 42.98], [0.59, 8.98, 42.28], [0.63, 5.06, 42.28], [3.12, 11.26, 42.37], [2.96, 7.35, 42.37], [1.91, 10.91, 42.6], [4.17, 7.01, 42.6], [3.33, 12.23, 41.51], [2.74, 8.31, 41.51], [0.08, 9.59, 40.08], [1.14, 5.67, 40.07], [3.04, 12.43, 39.23], [3.04, 8.52, 39.23], [0.6, 6.47, 39.22], [0.61, 10.39, 39.22], [4.18, 6.56, 39.15], [1.89, 10.47, 39.15], [1.33, 7.17, 38.43], [4.74, 11.07, 38.42], [2.36, 12.61, 37.0], [3.69, 8.68, 36.99], [0.61, 7.43, 36.14], [0.61, 11.35, 36.13], [3.05, 9.39, 36.13], [3.01, 5.47, 36.13], [1.77, 9.39, 36.13], [4.29, 5.48, 36.13], [3.7, 10.09, 35.27], [2.36, 6.17, 35.26], [4.79, 7.82, 33.9], [1.27, 11.72, 33.89], [3.03, 10.46, 33.03], [3.03, 6.55, 33.03], [0.63, 12.42, 33.03], [0.58, 8.51, 33.03], [4.19, 12.42, 33.02], [1.87, 8.51, 33.03], [1.27, 5.29, 32.17], [4.79, 9.2, 32.16], [2.53, 10.74, 30.67], [3.71, 6.88, 30.77], [0.64, 5.69, 29.98], [0.55, 9.58, 29.89], [3.02, 7.64, 30.01], [3.01, 11.48, 29.75], [1.75, 7.7, 30.18], [4.28, 11.61, 29.59], [3.58, 8.33, 29.08], [2.22, 12.1, 28.94], [4.11, 6.11, 27.49], [1.11, 9.59, 27.38], [2.76, 7.94, 26.69], [2.79, 4.23, 26.98], [0.23, 10.22, 26.74], [0.43, 6.3, 27.07], [3.85, 10.0, 26.79], [1.45, 6.27, 27.81], [0.62, 11.28, 25.98], [0.68, 6.64, 25.82], [1.96, 14.67, 42.98], [4.12, 2.94, 42.98], [0.59, 1.15, 42.28], [0.63, 12.89, 42.28], [3.12, 3.44, 42.37], [2.96, 15.17, 42.37], [1.91, 3.09, 42.6], [4.17, 14.83, 42.6], [3.33, 4.4, 41.51], [2.74, 0.48, 41.51], [0.08, 1.77, 40.08], [1.14, 13.5, 40.07], [3.04, 4.6, 39.23], [3.04, 0.69, 39.23], [0.6, 14.3, 39.22], [0.61, 2.56, 39.22], [4.18, 14.39, 39.15], [1.89, 2.65, 39.15], [1.33, 14.99, 38.43], [4.74, 3.24, 38.42], [2.36, 4.78, 37.0], [3.69, 0.86, 36.99], [0.61, 15.26, 36.14], [0.61, 3.52, 36.13], [3.05, 1.56, 36.13], [3.01, 13.3, 36.13], [1.77, 1.56, 36.13], [4.29, 13.3, 36.13], [3.7, 2.26, 35.27], [2.36, 13.99, 35.26], [4.79, 15.64, 33.9], [1.27, 3.89, 33.89], [3.03, 2.63, 33.03], [3.03, 14.38, 33.03], [0.63, 4.6, 33.03], [0.58, 0.68, 33.03], [4.19, 4.6, 33.02], [1.87, 0.68, 33.03], [1.27, 13.12, 32.17], [4.79, 1.37, 32.16], [2.52, 2.65, 30.72], [3.44, 14.31, 30.76], [0.69, 13.54, 29.93], [0.57, 1.68, 29.91], [3.19, 15.11, 29.79], [3.12, 3.59, 30.07], [1.99, 15.49, 29.55], [4.39, 3.7, 30.19], [4.15, 15.48, 29.03], [2.47, 4.38, 29.32], [4.08, 14.2, 26.42], [1.46, 2.28, 27.76], [2.81, 0.56, 26.95], [2.74, 12.25, 26.63], [0.38, 2.82, 27.32], [0.37, 14.72, 26.47], [4.1, 2.37, 27.71], [1.39, 14.19, 26.97], [0.44, 3.83, 26.56], [0.51, 0.36, 26.05]], "relaxed_positions_A": [[0.73, 2.26, 7.42], [2.23, 2.62, 7.84], [2.81, 4.1, 7.95], [3.18, 1.46, 8.58], [0.03, 1.68, 8.82], [2.43, 5.22, 9.1], [0.75, 0.19, 9.39], [0.22, 2.77, 10.06], [4.85, 4.31, 10.51], [3.17, 4.71, 10.56], [0.75, 4.51, 12.05], [2.42, 4.88, 12.11], [2.68, 1.17, 12.64], [3.17, 3.77, 13.2], [4.85, 4.01, 13.52], [2.42, 2.33, 13.75], [0.75, 2.56, 14.07], [0.25, 5.16, 14.63], [4.85, 1.45, 15.17], [3.17, 1.84, 15.23], [0.75, 1.61, 16.71], [2.42, 1.99, 16.77], [2.68, 3.5, 17.31], [3.17, 0.89, 17.87], [4.85, 1.12, 18.18], [2.42, 4.66, 18.42], [0.75, 4.89, 18.74], [0.25, 2.27, 19.3], [0.0, 3.78, 19.86], [3.17, 4.16, 19.92], [0.76, 3.89, 21.42], [2.44, 4.3, 21.48], [2.6, 0.65, 22.03], [3.18, 3.22, 22.63], [0.01, 3.46, 22.93], [2.45, 1.75, 23.24], [0.78, 2.05, 23.61], [0.28, 4.68, 24.01], [4.77, 0.82, 24.45], [3.18, 1.24, 24.68], [0.73, 7.48, 7.42], [2.23, 7.84, 7.84], [2.81, 9.32, 7.95], [3.18, 6.68, 8.58], [0.03, 6.9, 8.82], [2.43, 10.44, 9.1], [0.75, 5.41, 9.39], [0.22, 7.99, 10.06], [4.85, 9.53, 10.51], [3.17, 9.93, 10.56], [0.75, 9.72, 12.05], [2.42, 10.1, 12.11], [2.68, 6.39, 12.64], [3.17, 8.99, 13.2], [4.85, 9.22, 13.52], [2.42, 7.55, 13.75], [0.75, 7.78, 14.07], [0.25, 10.38, 14.63], [4.85, 6.67, 15.17], [3.17, 7.06, 15.23], [0.75, 6.82, 16.71], [2.42, 7.21, 16.77], [2.68, 8.72, 17.31], [3.17, 6.1, 17.87], [4.85, 6.34, 18.18], [2.42, 9.88, 18.42], [0.75, 10.11, 18.74], [0.25, 7.49, 19.3], [4.84, 9.0, 19.81], [3.17, 9.37, 19.88], [0.73, 9.21, 21.35], [2.41, 9.57, 21.41], [2.69, 5.83, 21.99], [3.15, 8.48, 22.53], [4.84, 8.68, 22.79], [2.43, 7.0, 23.11], [0.74, 7.23, 23.29], [0.33, 9.77, 23.98], [4.74, 6.22, 24.35], [3.15, 6.61, 24.61], [0.73, 12.69, 7.42], [2.23, 13.06, 7.84], [2.81, 14.54, 7.95], [3.18, 11.9, 8.58], [0.03, 12.12, 8.82], [2.43, 0.01, 9.1], [0.75, 10.62, 9.39], [0.22, 13.2, 10.06], [4.85, 14.75, 10.51], [3.17, 15.14, 10.56], [0.75, 14.94, 12.05], [2.42, 15.31, 12.11], [2.68, 11.61, 12.64], [3.17, 14.21, 13.2], [4.85, 14.44, 13.52], [2.42, 12.76, 13.75], [0.75, 12.99, 14.07], [0.25, 15.59, 14.63], [4.85, 11.89, 15.17], [3.17, 12.28, 15.23], [0.75, 12.04, 16.71], [2.42, 12.43, 16.77], [2.68, 13.94, 17.31], [3.17, 11.32, 17.87], [4.85, 11.55, 18.18], [2.42, 15.09, 18.42], [0.75, 15.32, 18.74], [0.25, 12.71, 19.3], [4.85, 14.22, 19.82], [3.18, 14.64, 19.91], [0.77, 14.35, 21.34], [2.42, 14.8, 21.45], [2.64, 11.11, 21.86], [3.18, 13.67, 22.52], [0.01, 13.85, 22.79], [2.46, 12.19, 23.07], [0.78, 12.44, 23.42], [0.34, 15.04, 23.84], [4.79, 11.3, 24.35], [3.19, 11.67, 24.48], [1.94, 6.84, 42.94], [4.1, 10.77, 42.94], [0.57, 8.98, 42.24], [0.61, 5.06, 42.24], [3.1, 11.26, 42.33], [2.93, 7.34, 42.33], [1.89, 10.91, 42.56], [4.14, 7.0, 42.56], [3.31, 12.22, 41.47], [2.71, 8.3, 41.47], [0.05, 9.59, 40.03], [1.11, 5.67, 40.03], [3.01, 12.42, 39.19], [3.01, 8.51, 39.19], [0.58, 6.47, 39.18], [0.59, 10.38, 39.18], [4.15, 6.56, 39.11], [1.86, 10.47, 39.11], [1.3, 7.16, 38.38], [4.71, 11.07, 38.37], [2.34, 12.61, 36.96], [3.67, 8.68, 36.95], [0.58, 7.43, 36.09], [0.59, 11.35, 36.09], [3.03, 9.39, 36.09], [2.98, 5.47, 36.09], [1.74, 9.39, 36.08], [4.27, 5.47, 36.09], [3.67, 10.09, 35.23], [2.34, 6.16, 35.22], [4.76, 7.81, 33.86], [1.24, 11.71, 33.85], [3.01, 10.46, 32.99], [3.01, 6.55, 32.98], [0.6, 12.42, 32.99], [0.56, 8.5, 32.98], [4.17, 12.42, 32.98], [1.84, 8.5, 32.98], [1.25, 5.29, 32.12], [4.76, 9.2, 32.11], [2.5, 10.75, 30.66], [3.69, 6.87, 30.76], [0.61, 5.7, 29.92], [0.55, 9.57, 29.84], [2.99, 7.64, 30.01], [3.0, 11.49, 29.75], [1.72, 7.69, 30.2], [4.28, 11.61, 29.62], [3.54, 8.36, 29.1], [2.23, 12.13, 28.93], [4.13, 6.14, 27.52], [1.09, 9.58, 27.37], [2.76, 7.96, 26.64], [2.8, 4.26, 26.91], [0.2, 10.24, 26.77], [0.44, 6.33, 27.07], [3.81, 10.05, 26.85], [1.48, 6.29, 27.79], [0.59, 11.29, 26.0], [0.66, 6.68, 25.82], [1.94, 14.67, 42.94], [4.1, 2.94, 42.94], [0.57, 1.15, 42.24], [0.61, 12.89, 42.24], [3.1, 3.43, 42.33], [2.93, 15.17, 42.33], [1.89, 3.08, 42.56], [4.14, 14.83, 42.56], [3.31, 4.4, 41.47], [2.71, 0.48, 41.47], [0.05, 1.76, 40.03], [1.11, 13.49, 40.03], [3.01, 4.6, 39.19], [3.01, 0.69, 39.19], [0.58, 14.3, 39.18], [0.59, 2.56, 39.18], [4.15, 14.38, 39.11], [1.86, 2.65, 39.11], [1.3, 14.99, 38.38], [4.71, 3.24, 38.37], [2.34, 4.78, 36.96], [3.67, 0.86, 36.95], [0.58, 15.25, 36.09], [0.59, 3.52, 36.09], [3.03, 1.56, 36.09], [2.98, 13.3, 36.09], [1.74, 1.56, 36.08], [4.27, 13.3, 36.09], [3.67, 2.26, 35.23], [2.34, 13.99, 35.22], [4.76, 15.64, 33.86], [1.24, 3.89, 33.85], [3.01, 2.63, 32.99], [3.01, 14.38, 32.98], [0.6, 4.59, 32.99], [0.56, 0.68, 32.98], [4.17, 4.59, 32.98], [1.84, 0.68, 32.98], [1.25, 13.12, 32.12], [4.76, 1.37, 32.11], [2.48, 2.67, 30.7], [3.46, 14.33, 30.74], [0.67, 13.55, 29.86], [0.54, 1.71, 29.85], [3.17, 15.13, 29.79], [3.09, 3.6, 30.05], [1.96, 15.51, 29.59], [4.36, 3.71, 30.18], [4.11, 15.5, 28.99], [2.45, 4.4, 29.28], [4.06, 14.2, 26.44], [1.47, 2.31, 27.73], [2.79, 0.58, 26.92], [2.7, 12.26, 26.6], [0.38, 2.86, 27.3], [0.34, 14.73, 26.5], [4.1, 2.41, 27.7], [1.37, 14.21, 27.04], [0.44, 3.88, 26.55], [0.48, 0.36, 26.08]], "largest_force_eV_per_A": 0.212}, "notes_on_the_results": {"warnings": ["The joined cell has rearranged, moving an atom of O in CaCO₃ by 1.4 Å, and another search could end elsewhere."]}, "run_times": ["structure search with the learned potential PET-MAD and D3 (240 atoms): 866 s on 16 vCPUs (Intel Xeon).", "r²SCAN+rVV10 potentials and edges of a bulk crystal in our DFT code, 2 runs (10 atoms): 12 s each on 16 vCPUs (AMD EPYC, Intel Xeon).", "HSE06 band edges of a bulk crystal in our DFT code, 2 runs (10 atoms): 6 to 7 s each on 16 vCPUs (AMD EPYC).", "r²SCAN+rVV10 relaxation of a slab in our DFT code, 3 runs (120 to 240 atoms): 65 to 1,053 s each on 16 vCPUs (AMD EPYC, Intel Xeon).", "r²SCAN+rVV10 single point of a slab in our DFT code, 3 runs (120 to 240 atoms): 54 to 358 s each on 16 vCPUs (AMD EPYC, Intel Xeon)."]}